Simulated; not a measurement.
{"formula": "SnSiF6", "space_group": "C2/c", "property": "dielectric response", "method": {"name": "r²SCAN perturbation theory, at 0 K", "program": "dft", "known_error": "In our tests against measurements, in r²SCAN, electronic permittivities of main-group and closed-shell compounds were typically 4% too high (65 crystals), and static ones under 20 were 4% off (85, mostly measured at room temperature)."}, "notes": ["The indices and the reflectance, at normal incidence, hold well below the gap and above the vibrations, and the polarisability is by Clausius and Mossotti's relation. A single permittivity is a mean over directions, and the single index and the reflectance follow from the mean electronic permittivity. The principal indices are listed lowest first, and the birefringence is their spread.", "Tensors have x along a and y in the plane of a and b, and a Born tensor is that of the atom at its site's listed position, with a row for each direction of the field. An element's sites are numbered in the structure's order.", "The listed frequencies are harmonic, at Γ and transverse, with each degenerate set given once. Stability away from Γ wasn't calculated.", "The values leave out spin–orbit coupling.", "The remaining notes are on the crystal's structure and ground state.", "The gap of a halide in r²SCAN is typically 25 to 35% too narrow, by our tests."], "structure": {"cell": {"a": 9.285, "b": 4.861, "c": 9.304, "beta": 103.39}, "sites": [["Sn", "4e", 0, 0.2367, 0.25], ["Si", "4c", 0.25, 0.25, 0], ["F", "8f", 0.0942, 0.3955, 0.8871], ["F", "8f", 0.1519, 0.0294, 0.5157], ["F", "8f", 0.2027, 0.3888, 0.1506]], "relaxed_in": "r²SCAN", "starting_structure": "a guess, made by putting other elements into another crystal's structure, and relaxing or resizing it with learned potentials"}, "values": {"static_permittivity": 19.0, "electronic_permittivity": 2.56, "ionic_permittivity": 16.4, "refractive_index": 1.6, "principal_refractive_indices": [1.579, 1.604, 1.614], "birefringence": 0.035, "reflectance_below_the_gap": 0.053, "electronic_polarisability_Å3_per_formula_unit": 8.33, "static_permittivity_tensor": [[23.2, 0, -3.9], [0, 9.61, 0], [-3.9, 0, 24.2]], "electronic_permittivity_tensor": [[2.6, 0, -0.01], [0, 2.49, 0], [-0.01, 0, 2.58]], "born_charges_e": [{"site": "Sn", "mean": 3.24, "tensor": [[3.31, 0, 0], [0, 3.17, 0], [-0.16, 0, 3.24]]}, {"site": "Si", "mean": 3.9, "tensor": [[4.06, -0.19, -0.3], [-0.37, 3.6, -0.41], [0.49, 0.27, 4.05]]}, {"site": "F1", "mean": -1.23, "tensor": [[-1.02, 0.46, -0.43], [0.49, -1.45, 0.64], [-0.54, 0.63, -1.22]]}, {"site": "F2", "mean": -1.13, "tensor": [[-1.04, 0.29, -0.02], [0.23, -1.14, 0.15], [-0.13, 0.24, -1.22]]}, {"site": "F3", "mean": -1.21, "tensor": [[-1.62, -0.19, 0.6], [-0.17, -0.79, -0.06], [0.51, -0.14, -1.2]]}], "infrared_active_frequencies_cm-1": [65, 84, 98, 106, 120, 181, 241, 243, 248, 263, 273, 294, 450, 456, 460, 467, 485, 488, 584, 625, 674, 772, 787, 792], "permittivity_that_each_adds": [5.95, 5.39, 0.34, 1.34, 1.69, 0.28, 0.01, 0.0, 0.03, 0.0, 0.17, 0.04, 0.06, 0.09, 0.06, 0.0, 0.03, 0.05, 0.35, 0.15, 0.24, 0.0, 0.06, 0.08], "other_optical_frequencies_cm-1": [47, 71, 77, 88, 102, 134, 143, 177, 182, 362, 362, 387, 395, 402, 417, 439, 442, 496, 503, 663, 665], "highest_polar_longitudinal_frequency_cm-1": 850}, "ground_state": {"method": "r²SCAN", "program": "dft", "energy_above_hull_meV_per_atom": 0, "magnetic_order": "none"}, "notes_on_the_results": {"notes": ["Of the 16.4 that the ions add to the mean permittivity, 5.95 comes from the vibration at 65 cm⁻¹ (kinetic energy 53% F and 39% Sn), 5.39 from that at 84 cm⁻¹ (49% Sn and 44% F) and 1.69 from that at 120 cm⁻¹ (69% F, 18% Sn and 13% Si). The polar vibrations' mean frequency, weighted by what each adds and taken over inverse squares, is 82 cm⁻¹.", "The lowest optical vibration's kinetic energy is 58% Sn and 42% F, and the highest one's 59% Si and 41% F.", "The structure's symmetry forbids piezoelectricity."]}, "run_times": {"this_property": ["r²SCAN DFPT Γ-point phonons, permittivity and Born charges with their ground state (16 atoms, 50 k-points, further k-points of its own for the field's response): 39 s on 16 vCPUs (Intel Xeon)."]}}